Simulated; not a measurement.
{"formula": "NiPd3", "space_group": "P4/mmm", "property": "a calculation that gave no result", "of": {"calculation": "the Raman spectrum"}, "method": {"name": "the Raman spectrum, for the crystal as relaxed in r²SCAN", "program": "dft"}, "notes": ["The remaining notes are on the crystal's structure and ground state.", "r²SCAN can give a metal moments that are too large, or that the real one lacks, and can choose the wrong order."], "structure": {"cell": {"a": 2.747, "c": 7.396}, "sites": [["Ni", "1a", 0, 0, 0], ["Pd", "1b", 0, 0, 0.5], ["Pd", "2h", 0.5, 0.5, 0.2277]], "relaxed_in": "r²SCAN", "starting_structure": "a guess, made by putting other elements into another crystal's structure, and relaxing or resizing it with learned potentials"}, "ground_state": {"method": "r²SCAN", "program": "dft", "energy_above_hull_meV_per_atom": 0, "magnetic_order": "ferromagnetic"}, "notes_on_the_results": {"notes": ["The electrons, or their response, did not reach self-consistency."]}, "run_times": {"this_calculation": ["r²SCAN finite-difference Γ-point phonons with their ground state, with its SCF unconverged, 2 runs (4 atoms, 3,468 k-points, spin-polarised): 9.9 to 17 min each on 16 vCPUs (AMD EPYC)."]}}